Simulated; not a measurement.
{"title": "Ordered monolayers of R–OH (R = phenyl) on bare MgO(100)", "method": "Plane-wave PAW DFT in VASP 6.6.1, at 0 K with no vibrations. rev-vdW-DF2 relaxed the structures, and r²SCAN+rVV10, optB88-vdW and BEEF-vdW are single points on those. The three vdW-DFs use VASP's recommended PAW datasets at 500 eV, and r²SCAN+rVV10 harder ones at 600 eV. The single points have real-space projectors, a dipole correction and on a metal a finer mesh of k-points than the relaxations. Smearing is Gaussian, of 0.15 eV on a metal and otherwise 0.03, and energies are extrapolated to none. At each density, rigid molecules with extended chains were packed from random starts, the learned potential PET-MAD-S with D3 relaxed and varied the best of those, and DFT relaxed the lowest few. The free molecule is the lowest of up to four conformers, with its chain extended. A second search on the potential began from the lowest arrangements of the heads and their protons that it had found with ethyl tails.", "known_errors": "This kind of calculation missed our marks against measured monolayers, each of which was compared at its measured density, or else at the one with the lowest energy per molecule. For 33 layers the change of work function was off by 0.5 to 0.6 eV (69 to 87%, by the functional), mostly too negative, which is about as poor as guessing one value. Only 8 of those were measured from a clean face, and there rev-vdW-DF2 was off by 0.4 eV (56%). The tilts of 22 were off by 23° (109%), mostly too large. The thicknesses of 13 were off by 18%, and the densities of 18 by 19%, both mostly too small. The energies are unchecked. A second, harder search of 55 random layers found a packing over 0.1 eV lower for 3 of them, by up to 0.3 eV (16%). It moved their changes of work function, which depend strongly on the packing, by about 0.14 eV (12%) on average, and by up to 1.6 eV. Finer k-points moved 16 layers' energies by at most 0.02 eV (0.3% on average). The layer is a perfect crystal with at most three molecules in its cell, on a flat face. So small a cell can space the heads unevenly, which overstates a layer's crowding. A real layer has disordered chains, domains and pinholes, and may rebuild the face, as thiolates do on Cu, Ag and Au by binding adatoms. The search started from the stated form of the head, with acidic protons free to move, so another form may be lower. No barrier to forming the layer, or to its falling apart, was calculated. The energies leave out the entropy that a gas loses on binding, and any solvent, so they don't by themselves say which density forms. ", "face": {"name": "bare MgO(100)", "made": "The slab was cut from the bulk crystal, with 3 planes, of which the lowest is held. Its back is bare and relaxed. It keeps the lattice constants of r²SCAN+rVV10, and was relaxed again in each layer's own cell."}, "molecule": {"formula": "C₆H₆O", "smiles": "Oc1ccccc1", "R": "phenyl"}, "equation": "R–OH → RO* + H*", "notation": "* marks what is on the face, and a negative energy is downhill from the clean face and the gas. The H* is on one of the face's anions. A tilt is from the face's normal, and the thickness runs from the clean face's highest atom to each molecule's highest, both other than H, and is averaged over the cell's molecules. The change of work function is that of the vacuum level over the face, against that under the slab. It leaves out band bending.", "layers": [{"molecules_per_nm²": 4.55, "area_per_molecule_Å²": 22.0, "molecules_in_the_cell": 2, "k_points": "3×3", "energy_of_the_equation_per_molecule_eV": {"rev-vdW-DF2": -1.03, "r²SCAN+rVV10": -1.16, "optB88-vdW": -1.23, "BEEF-vdW": -0.76}, "energy_per_area_in_rev-vdW-DF2_eV_per_nm²": -4.7, "change_of_work_function_eV": {"rev-vdW-DF2": 0.84, "r²SCAN+rVV10": 0.94, "optB88-vdW": 0.84, "BEEF-vdW": 0.94}, "tilt_of_each_tail_degrees": [32, 24], "thickness_Å": 5.8, "each_molecule's_bonds_to_the_face_Å": ["O–Mg 2.11", "O–Mg 2.05"], "packings_relaxed_with_the_potential": 340, "DFT's_other_packings_above_it_eV_per_molecule": [0.02, 0.13], "notes_on_the_results": {"doubts": ["Protons moved as it relaxed. In each cell the molecules have given 1 to the face, where by the equation they give 2. The values are of the relaxed structure."]}}, {"molecules_per_nm²": 3.79, "area_per_molecule_Å²": 26.4, "molecules_in_the_cell": 2, "k_points": "2×3", "energy_of_the_equation_per_molecule_eV": {"rev-vdW-DF2": -1.13, "r²SCAN+rVV10": -1.28, "optB88-vdW": -1.33, "BEEF-vdW": -0.81}, "energy_per_area_in_rev-vdW-DF2_eV_per_nm²": -4.3, "change_of_work_function_eV": {"rev-vdW-DF2": 0.68, "r²SCAN+rVV10": 0.75, "optB88-vdW": 0.69, "BEEF-vdW": 0.77}, "tilt_of_each_tail_degrees": [32, 63], "thickness_Å": 4.9, "each_molecule's_bonds_to_the_face_Å": ["O–Mg 2.10", "O–Mg 2.15"], "packings_relaxed_with_the_potential": 365, "DFT's_other_packings_above_it_eV_per_molecule": [0.03, 0.06], "notes_on_the_results": {"doubts": ["Protons moved as it relaxed. In each cell the molecules have given 1 to the face, where by the equation they give 2. The values are of the relaxed structure."]}}, {"molecules_per_nm²": 3.25, "area_per_molecule_Å²": 30.8, "molecules_in_the_cell": 2, "k_points": "2×3", "energy_of_the_equation_per_molecule_eV": {"rev-vdW-DF2": -1.16, "r²SCAN+rVV10": -1.31, "optB88-vdW": -1.35, "BEEF-vdW": -0.87}, "energy_per_area_in_rev-vdW-DF2_eV_per_nm²": -3.8, "change_of_work_function_eV": {"rev-vdW-DF2": 0.59, "r²SCAN+rVV10": 0.66, "optB88-vdW": 0.59, "BEEF-vdW": 0.65}, "tilt_of_each_tail_degrees": [79, 35], "thickness_Å": 4.4, "each_molecule's_bonds_to_the_face_Å": ["O–Mg 2.15", "O–Mg 2.20"], "packings_relaxed_with_the_potential": 326, "DFT's_other_packings_above_it_eV_per_molecule": [0.0, 0.14], "notes_on_the_results": {"doubts": ["Protons moved as it relaxed. In each cell the molecules have given 1 to the face, where by the equation they give 2. The values are of the relaxed structure."]}}], "between_the_densities": {"molecules_per_nm²_with_the_lowest_energy_per_molecule": {"rev-vdW-DF2": 3.25, "r²SCAN+rVV10": 3.25, "optB88-vdW": 3.25, "BEEF-vdW": 3.25}, "one_density_is_within_0.05_eV_of_the_lowest_in_every_method": true, "energy_of_each_added_molecule_eV": {"from 3.25 to 3.79 per nm²": {"rev-vdW-DF2": -0.9, "r²SCAN+rVV10": -1.1, "optB88-vdW": -1.2, "BEEF-vdW": -0.4}, "from 3.79 to 4.55 per nm²": {"rev-vdW-DF2": -0.5, "r²SCAN+rVV10": -0.6, "optB88-vdW": -0.7, "BEEF-vdW": -0.5}}, "note": "An added molecule's energy is a small difference between two layers, which magnifies their errors several times."}, "structure_of_one_layer": {"molecules_per_nm²": 4.55, "cell_Å": [[-5.933, 2.966, 0.0], [-2.966, -5.933, 0.0], [0.0, 0.0, 30.0]], "atoms_Å": ["Mg -5.95 -0.01 1.04 held", "O -4.47 -1.49 1.00 held", "Mg -4.46 -1.49 3.09", "O -5.93 -0.03 3.17", "Mg -6.01 0.07 5.44", "O -4.51 -1.45 5.51", "Mg -0.02 -0.01 1.04 held", "O -4.47 1.48 1.00 held", "Mg -4.48 1.47 3.15", "O -0.02 -0.01 3.13", "Mg -0.03 -0.01 5.22", "O -4.46 1.47 5.26", "Mg -2.98 -0.01 1.04 held", "O -1.50 -1.49 1.00 held", "Mg -1.50 -1.50 3.16", "O -3.01 -0.01 3.15", "Mg -2.93 0.05 5.24", "O -1.53 -1.45 5.21", "Mg -5.95 -2.97 1.04 held", "O -4.47 -4.46 1.00 held", "Mg -4.46 -4.45 3.14", "O -5.93 -2.96 3.15", "Mg -6.01 -3.01 5.24", "O -4.48 -4.43 5.25", "Mg -2.98 -2.97 1.04 held", "O -7.43 -1.49 1.00 held", "Mg -7.43 -1.48 3.16", "O -3.00 -2.96 3.17", "Mg -2.92 -3.07 5.40", "O -7.42 -1.53 5.25", "O -9.35 -5.80 7.51", "C -8.72 -5.46 8.70", "C -7.60 -4.63 8.65", "C -6.95 -4.26 9.83", "C -7.42 -4.74 11.06", "C -8.53 -5.58 11.10", "C -9.19 -5.95 9.92", "H -7.26 -4.26 7.68", "H -6.09 -3.60 9.79", "H -6.91 -4.45 11.98", "H -8.90 -5.96 12.05", "H -10.05 -6.62 9.95", "O -3.08 -2.58 7.39", "C -3.43 -3.12 8.59", "C -3.52 -4.51 8.77", "C -3.71 -5.05 10.05", "C -3.82 -4.21 11.16", "C -3.78 -2.83 10.98", "C -3.59 -2.28 9.71", "H -3.40 -5.17 7.91", "H -3.76 -6.13 10.17", "H -3.95 -4.64 12.16", "H -3.88 -2.15 11.84", "H -3.52 -1.20 9.57", "H -4.21 -1.66 6.45", "H -1.47 -2.71 7.57"]}, "run_times": ["rev-vdW-DF2 relaxation of a molecule in VASP, with the learned potential PET-MAD-S choosing the steps (13 atoms): 161 s on 32 vCPUs (AMD EPYC).", "single points of a molecule in VASP, in rev-vdW-DF2, optB88-vdW, BEEF-vdW (13 atoms): 359 s on 32 vCPUs (AMD EPYC).", "single points of a molecule in VASP, in r²SCAN+rVV10 (13 atoms): 249 s on 32 vCPUs (AMD EPYC).", "search over packings with the learned potential PET-MAD-S and D3, 18 runs (48 to 68 atoms): 292 to 748 s each on 32 vCPUs (AMD EPYC, Intel Xeon).", "rev-vdW-DF2 relaxation in VASP, with the learned potential PET-MAD-S choosing the steps, 9 runs (56 to 68 atoms): 204 to 715 s each on 32 vCPUs (AMD EPYC, Intel Xeon).", "rev-vdW-DF2 relaxation in VASP, with the learned potential PET-MAD-S choosing the steps, 8 runs (30 to 42 atoms): 182 to 380 s each on 16 vCPUs (AMD EPYC, Intel Xeon).", "single points in VASP, in rev-vdW-DF2, optB88-vdW, BEEF-vdW, 3 runs (56 to 68 atoms): 237 to 393 s each on 32 vCPUs (AMD EPYC, Intel Xeon).", "single points in VASP, in r²SCAN+rVV10, 6 runs (30 to 68 atoms): 148 to 353 s each on 32 vCPUs (AMD EPYC, Intel Xeon).", "single points in VASP, in rev-vdW-DF2, with spin, 3 runs (56 to 68 atoms): 145 to 202 s each on 32 vCPUs (AMD EPYC, Intel Xeon).", "single points in VASP, in rev-vdW-DF2, optB88-vdW, BEEF-vdW, 3 runs (30 to 42 atoms): 489 to 646 s each on 16 vCPUs (AMD EPYC, Intel Xeon)."]}